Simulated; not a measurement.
{"formula": "Cu11P3", "space_group": "Amm2", "property": "Bader charges", "method": {"name": "r²SCAN, with Bader's analysis of the density", "program": "our DFT code", "known_error": "In our tests on over 100 crystals, our DFT code's and VASP's mean charges of an element differed by 0.01 e in the median, and by about 0.3 e at most, in perchlorates, where our DFT code's match a calculation with all the electrons."}, "notes": ["Sites are numbered by element in the order of the structure's list, and are given only where an element's atoms differ by 0.05 e or more.", "A Bader charge is not an oxidation state: in a salt it's usually smaller, and in an alloy it also counts how the atoms share the space.", "Our own script averages the atoms' charges, and gives any maximum of the density on a bond between two like atoms of a non-metal or metalloid to those atoms.", "Electrons between the atoms, as in an electride, count as an atom's unless the density has a maximum there."], "values": {"mean_charges_e": {"Cu": 0.17, "P": -0.64}, "charges_of_unlike_sites_e": {"Cu1": 0.23, "Cu2": 0.22, "Cu3": 0.17, "Cu4": 0.21, "Cu5": 0.15, "Cu6": 0.09}, "mean_basin_volumes_Å3": {"Cu": 10.8, "P": 15.3}}, "structure": {"cell": {"a": 4.086, "b": 17.917, "c": 4.499}, "sites": [["Cu", "2a", 0, 0, 0], ["Cu", "4d", 0, 0.0713, 0.4916], ["Cu", "4d", 0, 0.2143, 0.4589], ["Cu", "4e", 0.5, 0.071, 0.7963], ["Cu", "4e", 0.5, 0.1435, 0.2853], ["Cu", "4e", 0.5, 0.2117, 0.7973], ["P", "2b", 0.5, 0, 0.3294], ["P", "4d", 0, 0.1457, 0.9549]], "relaxed_in": "r²SCAN", "starting_structure": "a guess, made by putting other elements into another crystal's structure, and relaxing or resizing it with learned potentials"}, "ground_state": {"method": "r²SCAN", "program": "our DFT code", "energy_above_hull_meV_per_atom": 94, "magnetic_order": "none"}, "run_times": {"this_property": ["Our DFT code, r²SCAN single point with Bader charges (14 atoms, 512 k-points): 44 s on 16 vCPUs (Intel Xeon)."]}}